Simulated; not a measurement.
{"material": "P2₁3 CoSi(111) on P6₃mc AlN(0001)A", "family": "metals on semiconductors and insulators", "design": {"substrate": "AlN", "film": "CoSi", "fit": 1}, "method": "One abrupt interface between two stoichiometric slabs in vacuum, at 0 K, with the film strained to the substrate. Indices are on the axes of each space group's standard setting. Each crystal was relaxed beforehand in r²SCAN+rVV10 in VASP. The learned potential PET-MAD ranked its faces and endings, and with D3 chose the arrangement, and but for magnetic metals and some other magnets set the film's thinning and inner displacements and each slab's far face, which DFT holds as they are. r²SCAN+rVV10 in our DFT code (PAW, 480 eV, dipole correction) relaxed up to 6 Å on each side of the interface, and the same atoms of each slab alone, for up to three pairs of endings. The values are those of the pair with the highest work of separation less the cost of its two cuts, which is the potential's less what the bare slabs gain in DFT. Band edges are those of the unstrained bulk crystals in HSE06, plus any spin–orbit shift from r²SCAN in VASP, lined up by the atoms' potentials in each slab's middle, and followed to the interface along any field there.", "check_against_measurements": {"summary": "The barriers were compared with published measurements on 249 pairs, whatever face was measured and with a pair's two barriers related by its measured gap, and were 0.45 eV off for electrons and 0.53 for holes (root mean square), with the largest misses on wide gaps. Their differences between two substrates under one metal beat predicting none, though for electrons only narrowly without the gaps of over 5 eV, but those between two metals on one substrate didn't: they were 0.44 eV off against 0.38, though 70% of those measured at 0.2 eV or more had the right sign. The works were compared with those of 62 pairs, mostly from liquid drops on ceramics or glass and then raised by 28% (the median by which the solid metals' calculated surface energies exceed their liquids' measured surface tensions), and were 0.76 J/m² too high on average, most of all on nitrides, SiC and diamond, and their differences were worse than predicting none (1.04 against 0.54 J/m²). The dipole is unchecked. Where two metals' barriers were calculated to differ by 0.65 eV or more, the measured difference was typically a third of that, so a ranking of metals is the calculation's, and may not hold in real contacts. The 25 electron barriers that were calculated at 0.6 eV or less, with 1.5 eV or more for holes, were 0.5 eV too low on average. About a fifth of the library was added after this comparison: most of its magnets, ordered alloys and semimetals, every crystal of over 24 atoms, and those with Pr, Nd or a noble gas. Eleven electron barriers with those metals, seven of them Cr's, were then 0.77 eV off, or 0.43 without Cr on BN, which was 2.2 eV too low. Three more were stopped unfinished.", "properties": {"electron barrier": {"bar": "missed, with an error in a change of substrate of 0.63 eV, against a bar of 0.40 and 1.31 for predicting no change", "least_change_taken_as_resolved": "0.65 eV"}, "hole barrier": {"bar": "missed, with an error in a change of substrate of 0.80 eV, against a bar of 0.40 and 1.71 for predicting no change", "least_change_taken_as_resolved": "0.8 eV"}}, "failed": {"a barrier's change between two metals on one substrate": "an error of 0.44 eV, against a bar of 0.40 and 0.38 for predicting no change", "work of separation": "an error in a change of 1.04 J/m², against a bar of 0.45 and 0.54 for predicting no change"}}, "known_limit": "Against measurements of liquid metals on crystals with a gap, this method's works of separation did worse than predicting no change. They are those of ideal, clean faces, and can be many times the measured ones, above all on diamond, SiC and nitrides.", "warnings": ["Nothing tests how far the two crystals would react in time, or whether this interface could be grown. Other faces, endings or oxygen contents can give very different values."], "caution": "Some of these results are doubtful; see the notes after them.", "substrate": {"formula": "AlN", "space_group": "P6_3mc", "lattice_lengths_A": [3.102, 3.102, 4.972], "face": "(0001)A", "cells_in_the_ending": 4, "outer_planes_before_relaxing": "Al₃, N₄ at 0.6 Å, Al₄ at 2.5 Å", "on_the_relaxed_bare_face": "each element's outermost atom lies at a depth of 0.0 Å for Al and 0.2 Å for N", "hse06_gap_eV": 5.64, "r2scan_rvv10_gap_without_spin_orbit_coupling_eV": 4.88, "spin_orbit_coupling_included": false, "bare_ionisation_energy_eV": 5.82, "bare_electron_affinity_eV": 0.18}, "film": {"formula": "CoSi", "space_group": "P2_13", "lattice_lengths_A": [4.376, 4.376, 4.376], "face": "(111)", "cells_in_the_ending": 1, "outer_planes_before_relaxing": "Si, Co₃ at 0.8 Å, Si₃ at 1.6 Å, CoSi at 2.4 Å", "on_the_relaxed_bare_face": "each element's outermost atom lies at a depth of 0.0 Å for Si and 0.9 Å for Co", "note": "The lattice lengths are the unstrained crystal's, and the bare levels the strained film's.", "bare_work_function_eV": 5.11}, "fit": "1 cell of CoSi(111) on 4 of AlN(0001)A, with [01-1] along [11-20], in 33.3 Å² and 112 atoms; the film is strained by +0.2% and +0.2% in the plane and +0.0% along its normal", "values": {"electron_barrier_eV": 2.67, "hole_barrier_eV": 2.98, "work_of_separation_J_per_m2": 4.25, "shortest_distance_across_A": 1.82, "interface_dipole_eV": 2.27}, "standard_errors": {}, "definitions": {"electron_barrier_eV": "The substrate's conduction edge less the Fermi level.", "hole_barrier_eV": "The Fermi level less the substrate's valence edge.", "work_of_separation_J_per_m2": "The energy to part the interface into two relaxed slabs, with the film still strained.", "shortest_distance_across_A": "The shortest distance between an atom of the substrate and one of the film.", "interface_dipole_eV": "How far joining raises the film's levels against the substrate's, from where a common vacuum level puts them."}, "search": ["the learned potential PET-MAD, with D3's dispersion, relaxed 64 placings of 4 pairs of endings, and has a work of separation of 4.35 J/m² for this one", "AlN(0001)A is made neutral by a partly filled outer plane, and ends, before relaxing and in 4 cells of its face, in Al₃, N₄ at 0.6 Å, Al₄ at 2.5 Å", "CoSi ends, before relaxing and in one cell of its face, in Si, Co₃ at 0.8 Å, Si₃ at 1.6 Å, CoSi at 2.4 Å", "CoSi is chiral, and the search may have laid it in either hand"], "other_endings": ["in the same DFT with AlN ending in N, Al₄ at 1.9 Å, N₄ at 2.5 Å, which ranks 1.47 J/m² behind: electron barrier 2.33 eV, hole barrier 3.31 eV, dipole +0.22 eV and work of separation 3.05 J/m², with a bare ionisation energy of 8.20 eV for AlN and Co–N nearest across (its joined cell's furthest atom, of N, moved 0.17 Å; less sure, for a field in a slab, states deep in a bare slab's gap and a rearranged bare slab)", "in the same DFT with AlN ending in N, Al₄ at 1.9 Å, N₄ at 2.5 Å and CoSi ending in Co₃, Si₃ at 0.8 Å, CoSi at 1.6 Å, Co₃ at 2.5 Å, which ranks 1.60 J/m² behind: electron barrier 2.73 eV, hole barrier 2.92 eV, dipole −0.37 eV and work of separation 3.04 J/m², with a bare ionisation energy of 8.20 eV for AlN, a bare work function of 4.92 eV for CoSi and Co–N nearest across (its joined cell's furthest atom, of N, moved 1.88 Å; less sure, for a field in a slab, states deep in a bare slab's gap, a rearranged joined cell and a rearranged bare slab)"], "bonding": "shortest distance across 1.82 Å (Si–N, the film's atom first); contacts within 1.17 times their covalent radii and 0.7 Å of both atoms' shortest: Si–N 9.0 per nm² at 1.82–1.83 Å, Co–Al 15.0 per nm² at 2.43–2.80 Å, Si–Al 3.0 per nm² at 2.66 Å", "structure": {"cell_A": [[6.203, 0.0, 0.0], [-3.102, 5.372, 0.0], [0.0, 0.0, 48.0]], "symbols": "Al N N N N Al Al Al Al N N N N Al Al Al Al N N N N Al Al Al Al N N N N Al Al Al Al N N N N Al Al Al Al N N N N Al Al Al Al N N N N Al Al Al Al N N N N Al Al Al Al N N N N Al Al Al Co Si Si Si Co Co Co Si Co Si Si Si Co Co Co Si Co Si Si Si Co Co Co Si Co Si Si Si Co Co Co Si Co Si Si Si Co Co Co Si", "substrate_atoms": 72, "positions_from_the_learned_potential_A": [[-1.55, 2.68, 6.66], [4.66, 1.02, 7.51], [3.21, 3.51, 7.51], [1.55, 0.89, 7.75], [-0.11, 3.52, 7.51], [1.55, 4.47, 7.91], [3.01, 1.74, 8.27], [-1.55, 4.57, 8.27], [0.09, 1.74, 8.27], [1.55, 4.48, 9.93], [3.11, 1.8, 10.13], [-1.55, 4.46, 10.13], [-0.01, 1.8, 10.13], [4.65, 0.88, 10.67], [3.09, 3.59, 10.67], [1.55, 0.9, 10.68], [0.01, 3.59, 10.67], [4.65, 0.9, 12.56], [3.1, 3.58, 12.56], [1.55, 0.9, 12.56], [0.0, 3.58, 12.56], [1.55, 4.48, 13.15], [3.1, 1.79, 13.15], [-1.55, 4.48, 13.15], [0.0, 1.79, 13.15], [1.55, 4.48, 15.05], [3.1, 1.79, 15.05], [-1.55, 4.48, 15.05], [0.0, 1.79, 15.05], [4.65, 0.9, 15.63], [3.1, 3.58, 15.63], [1.55, 0.9, 15.63], [0.0, 3.58, 15.63], [4.65, 0.9, 17.53], [3.1, 3.58, 17.53], [1.55, 0.9, 17.53], [0.0, 3.58, 17.53], [1.55, 4.48, 18.12], [3.1, 1.79, 18.12], [-1.55, 4.48, 18.12], [0.0, 1.79, 18.12], [1.55, 4.48, 20.02], [3.1, 1.79, 20.02], [-1.55, 4.48, 20.02], [0.0, 1.79, 20.02], [4.65, 0.9, 20.61], [3.1, 3.58, 20.61], [1.55, 0.9, 20.61], [0.0, 3.58, 20.61], [4.65, 0.9, 22.5], [3.1, 3.58, 22.5], [1.55, 0.9, 22.5], [0.0, 3.58, 22.5], [1.55, 4.48, 23.05], [3.1, 1.78, 23.08], [-1.55, 4.49, 23.07], [0.0, 1.79, 23.08], [1.54, 4.47, 24.92], [3.09, 1.77, 25.0], [-1.54, 4.5, 24.99], [0.01, 1.79, 25.01], [4.66, 0.87, 25.52], [3.09, 3.59, 25.46], [1.55, 0.9, 25.63], [0.01, 3.59, 25.53], [4.67, 0.77, 27.43], [3.05, 3.63, 27.33], [1.53, 0.9, 27.7], [0.06, 3.63, 27.44], [3.19, 1.86, 28.06], [-1.58, 4.39, 28.15], [-0.1, 1.83, 28.19], [2.69, 2.6, 41.34], [0.59, 2.11, 40.82], [4.16, 1.03, 40.82], [3.31, 4.66, 40.82], [-1.28, 3.09, 40.02], [1.14, 4.29, 40.02], [2.0, 0.42, 40.02], [2.69, 2.6, 39.21], [-0.41, 0.81, 38.98], [3.65, 0.25, 38.31], [-1.96, 4.61, 38.31], [0.17, 2.94, 38.31], [1.79, 1.33, 37.51], [4.24, 2.46, 37.51], [2.04, 4.01, 37.51], [-0.41, 0.81, 36.72], [-0.41, 4.39, 36.46], [3.66, 3.84, 35.78], [1.13, 2.82, 35.78], [3.28, 1.14, 35.78], [1.79, 4.9, 35.02], [1.15, 0.67, 35.02], [-1.07, 2.23, 35.02], [-0.41, 4.4, 34.2], [2.69, 2.59, 33.99], [0.57, 2.04, 33.25], [4.24, 1.04, 33.23], [3.27, 4.72, 33.25], [-1.29, 3.11, 32.55], [1.15, 4.27, 32.55], [2.02, 0.43, 32.49], [2.67, 2.55, 31.72], [-0.41, 0.82, 31.44], [3.74, 0.28, 30.62], [-2.02, 4.64, 30.73], [0.16, 2.9, 30.67], [1.83, 1.27, 29.97], [4.26, 2.53, 30.14], [1.98, 4.01, 30.17], [1.58, 4.42, 28.03]], "relaxed_positions_A": [[-1.55, 2.68, 6.66], [4.66, 1.02, 7.51], [3.21, 3.51, 7.51], [1.55, 0.89, 7.75], [-0.11, 3.52, 7.51], [1.55, 4.47, 7.91], [3.01, 1.74, 8.27], [-1.55, 4.57, 8.27], [0.09, 1.74, 8.27], [1.55, 4.48, 9.93], [3.11, 1.8, 10.13], [-1.55, 4.46, 10.13], [-0.01, 1.8, 10.13], [4.65, 0.88, 10.67], [3.09, 3.59, 10.67], [1.55, 0.9, 10.68], [0.01, 3.59, 10.67], [4.65, 0.9, 12.56], [3.1, 3.58, 12.56], [1.55, 0.9, 12.56], [0.0, 3.58, 12.56], [1.55, 4.48, 13.15], [3.1, 1.79, 13.15], [-1.55, 4.48, 13.15], [0.0, 1.79, 13.15], [1.55, 4.48, 15.05], [3.1, 1.79, 15.05], [-1.55, 4.48, 15.05], [0.0, 1.79, 15.05], [4.65, 0.9, 15.63], [3.1, 3.58, 15.63], [1.55, 0.9, 15.63], [0.0, 3.58, 15.63], [4.65, 0.9, 17.53], [3.1, 3.58, 17.53], [1.55, 0.9, 17.53], [0.0, 3.58, 17.53], [1.55, 4.48, 18.12], [3.1, 1.79, 18.12], [-1.55, 4.48, 18.12], [0.0, 1.79, 18.12], [1.55, 4.48, 20.02], [3.1, 1.79, 20.02], [-1.55, 4.48, 20.02], [0.0, 1.79, 20.02], [4.65, 0.9, 20.61], [3.1, 3.58, 20.61], [1.55, 0.9, 20.61], [0.0, 3.58, 20.61], [4.65, 0.9, 22.5], [3.1, 3.58, 22.5], [1.55, 0.9, 22.5], [0.0, 3.58, 22.5], [1.55, 4.48, 23.07], [3.09, 1.78, 23.1], [-1.55, 4.49, 23.1], [0.01, 1.79, 23.11], [1.53, 4.47, 24.93], [3.08, 1.77, 25.01], [-1.55, 4.49, 25.0], [0.0, 1.78, 25.02], [4.65, 0.86, 25.57], [3.08, 3.59, 25.5], [1.54, 0.89, 25.69], [0.0, 3.59, 25.57], [4.64, 0.76, 27.45], [3.02, 3.62, 27.34], [1.5, 0.88, 27.7], [0.05, 3.63, 27.46], [3.16, 1.85, 28.14], [-1.61, 4.36, 28.19], [-0.12, 1.84, 28.24], [2.74, 2.64, 41.43], [0.64, 2.15, 40.92], [4.21, 1.07, 40.92], [3.36, 4.7, 40.92], [-1.23, 3.13, 40.12], [1.19, 4.33, 40.12], [2.05, 0.46, 40.12], [2.74, 2.64, 39.31], [-0.36, 0.85, 39.08], [3.7, 0.29, 38.41], [-1.91, 4.64, 38.41], [0.22, 2.98, 38.41], [1.84, 1.36, 37.61], [4.29, 2.49, 37.61], [2.09, 4.05, 37.61], [-0.36, 0.85, 36.82], [-0.36, 4.43, 36.56], [3.71, 3.87, 35.88], [1.18, 2.86, 35.88], [3.33, 1.18, 35.88], [1.84, 4.94, 35.12], [1.2, 0.71, 35.11], [-1.02, 2.26, 35.12], [-0.36, 4.43, 34.29], [2.74, 2.63, 34.08], [0.62, 2.08, 33.35], [4.28, 1.08, 33.34], [3.32, 4.75, 33.35], [-1.23, 3.13, 32.6], [1.2, 4.32, 32.62], [2.06, 0.45, 32.58], [2.75, 2.62, 31.8], [-0.36, 0.85, 31.51], [3.78, 0.31, 30.71], [-1.97, 4.67, 30.81], [0.22, 2.92, 30.76], [1.89, 1.34, 30.14], [4.32, 2.57, 30.16], [2.02, 4.03, 30.21], [1.57, 4.42, 28.07]], "largest_force_eV_per_A": 0.06}, "notes_on_the_results": {"warnings": ["Alone, the slab of AlN carries a field, by which its bare levels were moved 0.59 eV.", "Alone, the slab of AlN has states deep in its gap, as a face that isn't fully reconstructed does. Its bare levels, the dipole and the work may therefore be far from a real surface's, and so may the line-up where the crystals hardly bond.", "The joined cell has rearranged, moving an atom of Si in CoSi by 2.4 Å, and another search could end elsewhere.", "The crystals have begun to react or mix, and the values include that. These atoms have lost at least half of their shortest bonds to their own crystal, and are bonded to the other: 1 Si of CoSi (from Co to N)."]}, "run_times": ["structure search with the learned potential PET-MAD and D3 (112 atoms): 589 s on 16 vCPUs (Intel Xeon).", "r²SCAN+rVV10 potentials and edges of a bulk crystal in our DFT code (4 atoms): 4 s on 16 vCPUs (AMD EPYC).", "HSE06 band edges of a bulk crystal in our DFT code (4 atoms): 8 s on 16 vCPUs (Intel Xeon).", "r²SCAN+rVV10 relaxation of a slab in our DFT code, 7 runs (40 to 112 atoms): 39 to 373 s each on 16 vCPUs (AMD EPYC).", "r²SCAN+rVV10 single point of a slab in our DFT code, 7 runs (40 to 112 atoms): 39 to 601 s each on 16 vCPUs (AMD EPYC, Intel Xeon)."]}